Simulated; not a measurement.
{"material": "perovskite LaYbO₃, stress-free", "wanted": "its energy against competing phases", "series": ["perovskite LaMO₃, stress-free: M changes"], "method": "Plane-wave PAW DFT in VASP 6.6.1 (a patched build, r10), at 0 K and without spin, in a neutral periodic cell, La₄Yb₄O₁₂. It has a cutoff of 600 eV, mostly the GW potentials, a correction for Pulay stress, and 16 k-points, moved a quarter of a step off Γ. The 4f shell of Yb is held in the core. The learned potential PET-MAD searched for distortions from 34 shaken starts, and PBEsol relaxed its lowest minimum. Each functional relaxed the atoms and the lattice itself, and went on downhill wherever a vibration at Γ was unstable, alone or with a strain, whose stiffness was taken from the learned potential. So only distortions with this cell's period were tried. Each other phase has its own search and relaxations, in a cell and on a k-mesh of its own. The ilmenite-type and 4H hexagonal cells had no test of their vibrations in DFT. HSE06's energies are for the r²SCAN+rVV10 structures, as PBEsol's on a fine k-mesh plus the hybrid's change from it on a coarse one.", "definitions": "A formula unit is that of the undoped host, LaYbO₃, with its share of any added or missing atoms. Energies have no zero-point or thermal part, and no surfaces. A cell's framework is the bonds of the cations on Yb's sites, up to 1.3 times each one's mean length. The cell counts as its phase while it keeps most of the ideal framework's bonds, gains few others, and keeps roughly its shape, so it may be tilted, distorted, or rebuilt around a dopant. Coordinations are Hoppe's effective ones.", "known_errors": ["These energies have no check against measurements for such oxides.", "In four cases, finer k-meshes moved these energies by up to 1.5 meV per formula unit (6% of that difference), and HSE06's by up to 4 meV (1% of that one).", "The learned potential slightly favours polar forms. Of the first 135 cells that were searched again from another seed, two ended lower, by 1 and 4 meV per formula unit. "], "doubts": ["Some of these results are doubtful; see the notes after them."], "the ilmenite-type phase's energy over the perovskite one's, in meV per formula unit": {"r²SCAN+rVV10": 418.3, "PBEsol": 326.8, "LDA": 375.2, "HSE06": 315.5, "methods_agree_on_the_sign": "yes"}, "the 4H hexagonal phase's energy over the perovskite one's, in meV per formula unit": {"r²SCAN+rVV10": 680.5, "PBEsol": 592.0, "LDA": 660.5, "HSE06": 561.8, "methods_agree_on_the_sign": "yes"}, "each_phase_in_r²SCAN+rVV10": {"perovskite": {"space_group": "Pnma", "a_b_c_A": [4.167, 4.167, 4.168], "volume_per_formula_unit_A3": 72.32, "mean_bond_A_and_coordination": {"La": [2.479, 5.7], "Yb": [2.202, 6.0]}, "framework's_bonds": {"ideal": 24, "lost": 0, "new": 0}, "largest_shift_from_an_ideal_site_A": 0.75, "HSE06_gap_eV": 6.54}, "ilmenite-type": {"space_group": "R-3", "a_b_c_A": [5.875, 5.875, 15.349], "volume_per_formula_unit_A3": 76.47, "mean_bond_A_and_coordination": {"La": [2.425, 5.7], "Yb": [2.231, 5.9]}, "framework's_bonds": {"ideal": 12, "lost": 0, "new": 0}, "largest_shift_from_an_ideal_site_A": 0.13, "HSE06_gap_eV": 5.5}, "4H hexagonal": {"space_group": "P31c", "a_b_c_A": [5.89, 5.89, 10.421], "volume_per_formula_unit_A3": 78.26, "mean_bond_A_and_coordination": {"La": [2.449, 5.5], "Yb": [2.204, 5.8]}, "framework's_bonds": {"ideal": 24, "lost": 0, "new": 0}, "largest_shift_from_an_ideal_site_A": 1.1, "HSE06_gap_eV": 5.58}}, "notes_on_the_results": {"doubts": ["From some starts the learned potential relaxed the 4H hexagonal cell into another structure, which it put about 82 meV per formula unit lower, so that cell is probably only metastable."]}, "run_times": ["a search with the learned potential PET-MAD, 3 runs (10 to 20 atoms): 30 to 202 s each on 16 vCPUs (AMD EPYC).", "PBEsol relaxation in VASP, 6 runs (10 to 20 atoms): 54 to 347 s each on 16 vCPUs (AMD EPYC, Intel Xeon).", "PBEsol forces on displaced atoms in VASP, 2 runs (20 atoms): 449 to 897 s each on 16 vCPUs (AMD EPYC).", "r²SCAN+rVV10 relaxation in VASP, 3 runs (10 to 20 atoms): 242 to 697 s each on 16 vCPUs (AMD EPYC, Intel Xeon).", "PBEsol permittivity and Born charges by perturbation theory in VASP, 2 runs (20 atoms): 669 to 811 s each on 16 vCPUs (AMD EPYC).", "r²SCAN+rVV10 forces on displaced atoms in VASP, 2 runs (20 atoms): 1,269 to 1,285 s each on 16 vCPUs (AMD EPYC).", "r²SCAN+rVV10 relaxation under constant forces in VASP (20 atoms): 881 s on 16 vCPUs (Intel Xeon).", "r²SCAN+rVV10 levels on a fine mesh in VASP (20 atoms): 410 s on 16 vCPUs (Intel Xeon).", "PBEsol relaxation under constant forces in VASP (20 atoms): 255 s on 16 vCPUs (AMD EPYC).", "PBEsol levels on a fine mesh in VASP, 4 runs (10 to 20 atoms): 69 to 231 s each on 16 vCPUs (AMD EPYC).", "LDA relaxation in VASP, 3 runs (10 to 20 atoms): 58 to 261 s each on 16 vCPUs (AMD EPYC, Intel Xeon).", "LDA forces on displaced atoms in VASP (20 atoms): 573 s on 16 vCPUs (AMD EPYC).", "LDA permittivity and Born charges by perturbation theory in VASP (20 atoms): 645 s on 16 vCPUs (AMD EPYC).", "LDA relaxation under constant forces in VASP (20 atoms): 246 s on 16 vCPUs (AMD EPYC).", "LDA levels on a fine mesh in VASP (20 atoms): 138 s on 16 vCPUs (Intel Xeon).", "HSE06 single point in VASP, 3 runs (10 to 20 atoms): 294 to 478 s each on 32 vCPUs (AMD EPYC).", "dielectric-dependent hybrid single point in VASP (20 atoms): 288 s on 32 vCPUs (AMD EPYC).", "a relaxation with the learned potential PET-MAD (20 atoms): 46 s on 8 vCPUs (AMD EPYC)."]}